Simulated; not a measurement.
{"formula": "TiCuAl", "space_group": "Imma", "property": "magnetic ground state among collinear orders", "method": {"name": "r²SCAN", "program": "dft", "known_error": "On metals with no moment on V to Ni or in an f shell in our tests, it told rightly whether a magnet has a net moment or is an antiferromagnet in 4 of 7, gave moments to 7 of 18 that have no magnetic order, and made weak magnets' moments several times too large. Its competing phases and elements may have used any of our builds. Put on one zero, their energies agreed within 0.13 meV per atom in nine of ten, but about one magnetic run in fifty ended in another state."}, "notes": ["The moments are spins alone, and a site's is that within a sphere whose radius is about 0.4 of its atom's shortest bond.", "The polarisation is averaged over about 0.1 eV.", "r²SCAN can give a metal moments that are too large, or that the real one lacks, and can choose the wrong order."], "caution": "Some of these results are doubtful; see the notes after them.", "structure": {"cell": {"a": 4.95, "b": 5.078, "c": 6.908}, "sites": [["Ti", "4e", 0, 0.25, 0.6248], ["Cu", "4c", 0.25, 0.25, 0.25], ["Al", "4a", 0, 0, 0]], "relaxed_in": "r²SCAN", "starting_structure": "a guess, made by putting other elements into another crystal's structure, and relaxing or resizing it with learned potentials"}, "values": {"magnetic_order": "ferromagnetic", "kind_of_order_is_decided_in_this_method": true, "net_moment_μB_per_formula_unit": 1.32, "magnetisation_T": 0.35, "site_moments_μB": {"Ti": 0.97, "Cu": 0.05}, "spin_polarisation_at_fermi_level_percent": 15, "list_of_orders": [{"order": "parallel spins", "energy_meV_per_magnetic_atom": 0}, {"order": "spins opposed in half of the Ti–Ti pairs at 3.02 Å, none at 3.07 Å and all at 5.77 Å", "energy_meV_per_magnetic_atom": 37}, {"order": "spins opposed in half of the Ti–Ti pairs at 3.02 Å, none at 3.07 Å and none at 5.77 Å", "energy_meV_per_magnetic_atom": 40}, {"order": "spins opposed in none of the Ti–Ti pairs at 3.02 Å, half at 3.07 Å and half at 5.77 Å", "energy_meV_per_magnetic_atom": 56}, {"order": "spins opposed in all of the Ti–Ti pairs at 3.02 Å, none at 3.07 Å and none at 5.77 Å (0.7 μB on Ti)", "energy_meV_per_magnetic_atom": 64}]}, "ground_state": {"method": "r²SCAN", "program": "dft", "energy_above_hull_meV_per_atom": 10}, "notes_on_the_results": {"notes": ["By their coarse meshes of k-points, the list's energies can be several meV off.", "The crystal lies 10 meV per atom above another structure of this formula, one from our own calculations in space group Cmcm.", "This is the lowest state found from 12 collinear starts. The list's distances and energies, per Ti, are from rougher runs with fewer k-points, on the structure relaxed from parallel spins. With the two compared states relaxed and with the full k-points, the best other state lies 31 meV per Ti higher. The list leaves out further states, from +89 up."]}}